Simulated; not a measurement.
{"material": "Pnma NdGaO₃(001) on Fm-3m MgS(100)", "family": "junctions of semiconductors and insulators", "design": {"substrate": "MgS", "film": "NdGaO3", "fit": 1}, "method": "One abrupt interface between two stoichiometric slabs in vacuum, at 0 K, with the film strained to the substrate. Indices are on the axes of each space group's standard setting. Each crystal was relaxed beforehand in r²SCAN+rVV10 in VASP. The learned potential PET-MAD ranked its faces and endings, and with D3 chose the arrangement, and but for magnetic metals and some other magnets set the film's thinning and inner displacements and each slab's far face, which DFT holds as they are. r²SCAN+rVV10 in our DFT code (PAW, 480 eV, dipole correction) relaxed up to 6 Å on each side of the interface, and the same atoms of each slab alone, for up to three pairs of endings. The values are those of the pair with the highest work of separation less the cost of its two cuts, which is the potential's less what the bare slabs gain in DFT. Band edges are those of the unstrained bulk crystals in HSE06, plus any spin–orbit shift from r²SCAN in VASP, lined up by the atoms' potentials in each slab's middle, and followed to the interface along any field there.", "check_against_measurements": {"summary": "The valence offsets were compared with published measurements on 103 pairs, whatever face was measured, and the conduction offsets on 40, many of them derived from measured gaps. They were 0.91 and 0.93 eV off (root mean square). Half of the valence offsets were within 0.38 eV, but 19 missed by over 1 eV, and the worst by 3.9 eV. Sorted afterwards, those with a face that is said to be made neutral by a partly filled plane, or with a warning of a field, did no better than predicting no change, and those with a gap of over 6 eV were about 1.2 eV off. The work and the dipole are unchecked. About a fifth of the library was added after this comparison: most of its magnets, ordered alloys and semimetals, every crystal of over 24 atoms, and those with Pr, Nd or a noble gas.", "properties": {"valence offset": {"bar": "missed, with a mean error in a change of 0.92 eV, against a bar of 0.35 and 1.76 for predicting no change", "least_change_taken_as_resolved": "0.95 eV"}, "conduction offset": {"bar": "missed, with a mean error in a change of 0.70 eV, against a bar of 0.35 and 1.42 for predicting no change", "least_change_taken_as_resolved": "0.95 eV"}}}, "known_limit": "Our DFT code often warns that a k-mesh, which is shifted off Γ, lacks the crystal's symmetry. For 107 bulk crystals with that warning, the HSE06 gaps were within 0.1 eV of VASP's. Its effect on the slabs is untested.", "warnings": ["The 4f electrons of Nd are held in the core, as for a trivalent atom, by pslibrary's PAW files with an added f projector that was set by agreement with VASP.", "In real NdGaO₃, 4f levels can lie inside this gap, which may then be narrower by half an eV or more, and neither code has them.", "Nothing tests how far the two crystals would react in time, or whether this interface could be grown. Other faces, endings or oxygen contents can give very different values."], "caution": "Some of these results are doubtful; see the notes after them.", "substrate": {"formula": "MgS", "space_group": "Fm-3m", "lattice_lengths_A": [5.18, 5.18, 5.18], "face": "(100)", "cells_in_the_ending": 1, "outer_planes_before_relaxing": "MgS, MgS at 2.6 Å", "on_the_relaxed_bare_face": "each element's outermost atom lies at a depth of 0.0 Å for S and 0.2 Å for Mg", "hse06_gap_eV": 3.83, "r2scan_rvv10_gap_without_spin_orbit_coupling_eV": 3.46, "spin_orbit_coupling_included": false, "bare_ionisation_energy_eV": 6.0, "bare_electron_affinity_eV": 2.16}, "film": {"formula": "NdGaO3", "space_group": "Pnma", "lattice_lengths_A": [5.503, 7.708, 5.423], "face": "(001)", "cells_in_the_ending": 1, "outer_planes_before_relaxing": "O₂, O at 0.7 Å, Nd₂Ga₂ at 1.1 Å, O at 1.6 Å", "on_the_relaxed_bare_face": "each element's outermost atom lies at a depth of 0.0 Å for O, 0.9 Å for Ga and 1.0 Å for Nd", "note": "The lattice lengths are the unstrained crystal's, and the bare levels the strained film's.", "hse06_gap_eV": 5.67, "r2scan_rvv10_gap_without_spin_orbit_coupling_eV": 4.63, "spin_orbit_coupling_included": true, "bare_ionisation_energy_eV": 8.0, "bare_electron_affinity_eV": 2.32}, "fit": "2 cells of NdGaO₃(001) on 6 of MgS(100), with [010] along [011], in 80.5 Å² and 224 atoms; the film is strained by −0.1% and −5.0% in the plane and +2.6% along its normal", "values": {"valence_offset_eV": -2.04, "conduction_offset_eV": -0.2, "work_of_separation_J_per_m2": 0.95, "shortest_distance_across_A": 2.04, "interface_dipole_eV": -0.04, "alignment": "staggered (type II), with the lower conduction edge in NdGaO₃ and the higher valence edge in MgS"}, "standard_errors": {}, "definitions": {"valence_offset_eV": "The film's valence edge less the substrate's.", "conduction_offset_eV": "The film's conduction edge less the substrate's.", "work_of_separation_J_per_m2": "The energy to part the interface into two relaxed slabs, with the film still strained.", "shortest_distance_across_A": "The shortest distance between an atom of the substrate and one of the film.", "interface_dipole_eV": "How far joining raises the film's levels against the substrate's, from where a common vacuum level puts them."}, "search": ["the learned potential PET-MAD, with D3's dispersion, relaxed 32 placings of 2 pairs of endings, and has a work of separation of 1.00 J/m² for this one", "MgS ends, before relaxing and in one cell of its face, in MgS, MgS at 2.6 Å", "NdGaO₃ ends, before relaxing and in one cell of its face, in O₂, O at 0.7 Å, Nd₂Ga₂ at 1.1 Å, O at 1.6 Å", "the potential has no spin, and was given La in place of Nd"], "other_endings": ["in the same DFT with NdGaO₃ ending in O, O at 0.4 Å, O at 1.1 Å, Nd₂Ga₂ at 1.6 Å (the cut goes through a plane of O₂, and leaves it partly filled, with O), which ranks 0.21 J/m² behind: valence offset −2.81 eV, conduction offset −0.97 eV, dipole −0.56 eV and work of separation 0.82 J/m², with a bare ionisation energy of 8.24 eV for NdGaO₃ and O–Mg nearest across (its joined cell's furthest atom, of O, moved 1.54 Å; less sure, for a rearranged joined cell and a slab that may have changed form)"], "bonding": "shortest distance across 2.04 Å (O–Mg, the film's atom first); contacts within 1.17 times their covalent radii and 0.7 Å of both atoms' shortest: O–Mg 5.0 per nm² at 2.04–2.12 Å, Nd–S 5.0 per nm² at 2.93–3.18 Å", "structure": {"cell_A": [[7.326, 0.0, 0.0], [0.0, 10.989, 0.0], [0.0, 0.0, 50.4]], "symbols": "Mg S Mg S Mg S Mg S Mg S Mg S Mg S Mg S Mg S Mg S Mg S Mg S Mg S Mg S Mg S Mg S Mg S Mg S Mg S Mg S Mg S Mg S Mg S Mg S Mg S Mg S Mg S Mg S Mg S Mg S Mg S Mg S Mg S Mg S Mg S Mg S Mg S Mg S Mg S Mg S Mg S Mg S O O O Nd Ga Ga Nd O O O O O O Nd Ga Ga Nd O O O O O O Nd Ga Ga Nd O O O O O O Nd Ga Ga Nd O O O O O O Nd Ga Ga Nd O O O O O O Nd Ga Ga Nd O O O O O O Nd Ga Ga Nd O O O O O O Nd Ga Ga Nd O O O O O O Nd Ga Ga Nd O O O O O O Nd Ga Ga Nd O O O O O O Nd Ga Ga Nd O O O O O O Nd Ga Ga Nd O O O O O O Nd Ga Ga Nd O O O O O O Nd Ga Ga Nd O O O", "substrate_atoms": 84, "positions_from_the_learned_potential_A": [[3.66, 3.66, 7.0], [1.83, 1.83, 6.82], [1.83, 1.83, 9.43], [7.33, 3.66, 9.51], [0.0, 0.0, 12.07], [1.83, 1.83, 12.07], [1.83, 1.83, 14.66], [3.66, 0.0, 14.66], [0.0, 0.0, 17.25], [1.83, 1.83, 17.25], [1.83, 1.8, 19.82], [0.02, 10.95, 19.87], [0.02, 0.16, 22.54], [1.83, 1.92, 22.31], [3.66, 7.32, 7.0], [1.83, 5.49, 6.82], [1.83, 5.49, 9.43], [7.33, 7.32, 9.51], [0.0, 3.66, 12.07], [1.83, 5.49, 12.07], [1.83, 5.49, 14.66], [3.66, 3.66, 14.66], [0.0, 3.66, 17.25], [1.83, 5.49, 17.25], [1.83, 5.52, 19.86], [7.32, 3.69, 19.71], [7.31, 3.6, 22.11], [1.84, 5.31, 22.45], [3.66, 10.99, 7.0], [1.83, 9.15, 6.82], [1.83, 9.16, 9.43], [7.33, 10.99, 9.51], [0.0, 7.33, 12.07], [1.83, 9.16, 12.07], [1.83, 9.16, 14.66], [3.66, 7.33, 14.66], [0.0, 7.33, 17.25], [1.83, 9.16, 17.25], [1.84, 9.16, 19.95], [0.01, 7.34, 19.98], [0.02, 7.22, 22.66], [1.84, 9.2, 22.83], [7.32, 3.66, 7.0], [5.49, 1.83, 6.82], [5.49, 1.83, 9.43], [3.66, 3.66, 9.51], [3.66, 0.0, 12.07], [5.49, 1.83, 12.07], [5.49, 1.83, 14.66], [7.33, 0.0, 14.66], [3.66, 0.0, 17.25], [5.49, 1.83, 17.25], [5.5, 1.78, 19.8], [3.65, 10.95, 19.87], [3.65, 0.17, 22.55], [5.5, 1.89, 22.25], [7.32, 7.32, 7.0], [5.49, 5.49, 6.82], [5.49, 5.49, 9.43], [3.66, 7.32, 9.51], [3.66, 3.66, 12.07], [5.49, 5.49, 12.07], [5.49, 5.49, 14.66], [7.33, 3.66, 14.66], [3.66, 3.66, 17.25], [5.49, 5.49, 17.25], [5.49, 5.53, 19.85], [3.67, 3.69, 19.71], [3.68, 3.59, 22.11], [5.5, 5.35, 22.47], [7.32, 10.99, 7.0], [5.49, 9.15, 6.82], [5.49, 9.16, 9.43], [3.66, 10.99, 9.51], [3.66, 7.33, 12.07], [5.49, 9.16, 12.07], [5.49, 9.16, 14.66], [7.33, 7.33, 14.66], [3.66, 7.33, 17.25], [5.49, 9.16, 17.25], [5.49, 9.18, 20.01], [3.66, 7.34, 19.98], [3.65, 7.22, 22.67], [5.5, 9.25, 22.62], [7.31, 4.48, 43.58], [3.71, 4.43, 43.52], [1.84, 2.29, 43.05], [5.52, 5.43, 42.52], [3.61, 2.83, 42.52], [0.09, 2.86, 42.58], [1.85, 5.41, 42.55], [5.53, 7.92, 42.57], [0.16, 6.74, 41.16], [3.55, 6.71, 41.25], [0.3, 3.89, 40.98], [3.45, 3.84, 40.9], [5.52, 5.22, 40.1], [1.84, 7.99, 39.69], [3.71, 5.37, 39.66], [0.02, 5.35, 39.69], [5.55, 2.64, 39.81], [1.86, 5.43, 39.33], [7.07, 6.76, 38.35], [3.99, 6.91, 38.47], [7.1, 3.98, 38.22], [3.97, 4.19, 38.07], [1.85, 2.65, 37.32], [5.54, 5.46, 36.9], [3.67, 2.59, 36.88], [0.01, 2.59, 36.88], [1.8, 5.22, 36.87], [5.49, 8.03, 36.44], [0.25, 6.69, 35.55], [3.37, 6.49, 35.7], [0.25, 3.95, 35.43], [3.37, 3.74, 35.29], [5.49, 5.29, 34.54], [1.8, 7.97, 34.12], [3.67, 5.34, 34.1], [0.01, 5.34, 34.1], [5.54, 2.71, 34.09], [1.86, 5.39, 33.66], [7.1, 6.73, 32.77], [3.97, 6.94, 32.91], [7.1, 3.98, 32.65], [3.97, 4.19, 32.51], [1.85, 2.65, 31.76], [5.54, 5.46, 31.34], [3.67, 2.59, 31.32], [0.01, 2.59, 31.32], [1.8, 5.22, 31.3], [5.49, 8.03, 30.88], [0.26, 6.64, 29.98], [3.41, 6.56, 30.06], [0.3, 3.88, 29.82], [3.34, 3.79, 29.72], [5.49, 5.15, 28.91], [1.83, 7.99, 28.53], [3.66, 5.3, 28.5], [7.32, 5.3, 28.48], [5.5, 2.68, 28.48], [1.83, 5.43, 28.05], [7.01, 6.75, 27.27], [3.96, 6.79, 27.33], [7.18, 3.99, 26.92], [3.81, 4.03, 26.83], [1.82, 2.71, 25.65], [5.5, 5.34, 25.5], [3.74, 2.34, 25.63], [7.26, 2.32, 25.6], [1.83, 5.28, 25.59], [5.5, 8.29, 25.48], [0.09, 6.55, 24.58], [3.59, 6.55, 24.6], [7.31, 9.97, 43.58], [3.71, 9.93, 43.52], [1.84, 7.78, 43.05], [5.52, 10.92, 42.52], [3.61, 8.32, 42.52], [0.09, 8.36, 42.58], [1.85, 10.91, 42.55], [5.53, 2.42, 42.57], [0.16, 1.24, 41.16], [3.55, 1.21, 41.25], [0.3, 9.38, 40.98], [3.45, 9.33, 40.9], [5.52, 10.71, 40.1], [1.84, 2.5, 39.69], [3.71, 10.86, 39.66], [0.02, 10.84, 39.69], [5.55, 8.13, 39.81], [1.86, 10.93, 39.33], [7.07, 1.27, 38.35], [3.99, 1.42, 38.47], [7.1, 9.48, 38.22], [3.97, 9.68, 38.07], [1.85, 8.14, 37.32], [5.54, 10.96, 36.9], [3.67, 8.09, 36.88], [0.01, 8.09, 36.88], [1.8, 10.72, 36.87], [5.49, 2.53, 36.44], [0.25, 1.2, 35.55], [3.37, 1.0, 35.7], [0.25, 9.44, 35.43], [3.37, 9.24, 35.29], [5.49, 10.78, 34.54], [1.8, 2.48, 34.12], [3.67, 10.84, 34.1], [0.01, 10.84, 34.1], [5.54, 8.21, 34.09], [1.86, 10.88, 33.66], [7.1, 1.24, 32.77], [3.97, 1.44, 32.91], [7.1, 9.48, 32.65], [3.97, 9.68, 32.51], [1.85, 8.14, 31.76], [5.54, 10.96, 31.34], [3.67, 8.09, 31.32], [0.01, 8.09, 31.32], [1.8, 10.72, 31.3], [5.49, 2.53, 30.88], [0.27, 1.18, 29.96], [3.41, 1.08, 30.06], [0.27, 9.4, 29.86], [3.37, 9.32, 29.78], [5.5, 10.76, 28.89], [1.81, 2.56, 28.36], [3.65, 10.84, 28.54], [0.01, 10.85, 28.51], [5.5, 8.2, 28.52], [1.83, 10.98, 28.09], [7.05, 1.3, 27.18], [3.91, 1.34, 27.23], [7.18, 9.49, 27.06], [3.82, 9.53, 27.02], [1.83, 8.16, 26.03], [5.5, 10.67, 25.57], [3.71, 7.93, 25.85], [7.29, 7.92, 25.83], [1.84, 10.67, 25.68], [5.51, 2.88, 25.16], [0.04, 0.65, 24.57], [3.63, 0.68, 24.59]], "relaxed_positions_A": [[3.66, 3.66, 7.0], [1.83, 1.83, 6.82], [1.83, 1.83, 9.43], [7.33, 3.66, 9.51], [0.0, 0.0, 12.07], [1.83, 1.83, 12.07], [1.83, 1.83, 14.66], [3.66, 0.0, 14.66], [0.0, 0.0, 17.25], [1.83, 1.83, 17.25], [1.83, 1.81, 19.83], [0.03, 10.95, 19.88], [0.05, 0.18, 22.57], [1.83, 1.94, 22.33], [3.66, 7.32, 7.0], [1.83, 5.49, 6.82], [1.83, 5.49, 9.43], [7.33, 7.32, 9.51], [0.0, 3.66, 12.07], [1.83, 5.49, 12.07], [1.83, 5.49, 14.66], [3.66, 3.66, 14.66], [0.0, 3.66, 17.25], [1.83, 5.49, 17.25], [1.83, 5.51, 19.87], [7.32, 3.7, 19.72], [7.29, 3.61, 22.14], [1.84, 5.29, 22.47], [3.66, 10.99, 7.0], [1.83, 9.15, 6.82], [1.83, 9.16, 9.43], [7.33, 10.99, 9.51], [0.0, 7.33, 12.07], [1.83, 9.16, 12.07], [1.83, 9.16, 14.66], [3.66, 7.33, 14.66], [0.0, 7.33, 17.25], [1.83, 9.16, 17.25], [1.84, 9.15, 19.89], [0.01, 7.35, 20.02], [0.06, 7.18, 22.77], [1.84, 9.19, 22.98], [7.32, 3.66, 7.0], [5.49, 1.83, 6.82], [5.49, 1.83, 9.43], [3.66, 3.66, 9.51], [3.66, 0.0, 12.07], [5.49, 1.83, 12.07], [5.49, 1.83, 14.66], [7.33, 0.0, 14.66], [3.66, 0.0, 17.25], [5.49, 1.83, 17.25], [5.5, 1.78, 19.8], [3.64, 10.95, 19.88], [3.62, 0.19, 22.58], [5.5, 1.88, 22.25], [7.32, 7.32, 7.0], [5.49, 5.49, 6.82], [5.49, 5.49, 9.43], [3.66, 7.32, 9.51], [3.66, 3.66, 12.07], [5.49, 5.49, 12.07], [5.49, 5.49, 14.66], [7.33, 3.66, 14.66], [3.66, 3.66, 17.25], [5.49, 5.49, 17.25], [5.5, 5.54, 19.86], [3.68, 3.7, 19.72], [3.7, 3.6, 22.14], [5.49, 5.37, 22.54], [7.32, 10.99, 7.0], [5.49, 9.15, 6.82], [5.49, 9.16, 9.43], [3.66, 10.99, 9.51], [3.66, 7.33, 12.07], [5.49, 9.16, 12.07], [5.49, 9.16, 14.66], [7.33, 7.33, 14.66], [3.66, 7.33, 17.25], [5.49, 9.16, 17.25], [5.5, 9.18, 20.01], [3.66, 7.34, 20.01], [3.61, 7.18, 22.79], [5.5, 9.27, 22.65], [7.29, 4.45, 43.53], [3.69, 4.41, 43.47], [1.81, 2.27, 43.0], [5.5, 5.4, 42.46], [3.59, 2.81, 42.47], [0.07, 2.84, 42.53], [1.83, 5.39, 42.5], [5.51, 7.9, 42.52], [0.14, 6.71, 41.1], [3.53, 6.68, 41.19], [0.27, 3.86, 40.93], [3.43, 3.82, 40.85], [5.5, 5.2, 40.05], [1.81, 7.97, 39.64], [3.68, 5.35, 39.61], [-0.0, 5.33, 39.64], [5.52, 2.61, 39.75], [1.84, 5.41, 39.27], [7.05, 6.74, 38.29], [3.96, 6.89, 38.41], [7.07, 3.96, 38.16], [3.95, 4.17, 38.02], [1.83, 2.63, 37.27], [5.52, 5.44, 36.85], [3.65, 2.57, 36.83], [-0.02, 2.57, 36.83], [1.78, 5.2, 36.81], [5.46, 8.01, 36.39], [0.22, 6.67, 35.5], [3.35, 6.47, 35.64], [0.22, 3.92, 35.38], [3.35, 3.72, 35.23], [5.46, 5.26, 34.49], [1.78, 7.95, 34.06], [3.65, 5.32, 34.05], [-0.02, 5.32, 34.05], [5.52, 2.69, 34.03], [1.83, 5.37, 33.61], [7.07, 6.71, 32.71], [3.95, 6.91, 32.86], [7.07, 3.96, 32.6], [3.95, 4.17, 32.45], [1.83, 2.63, 31.71], [5.52, 5.44, 31.28], [3.65, 2.57, 31.27], [-0.02, 2.57, 31.27], [1.78, 5.2, 31.25], [5.46, 8.01, 30.82], [0.28, 6.57, 30.01], [3.36, 6.49, 30.09], [0.3, 3.84, 29.75], [3.3, 3.75, 29.66], [5.47, 5.11, 28.93], [1.81, 7.88, 28.59], [3.64, 5.29, 28.49], [7.3, 5.3, 28.46], [5.47, 2.75, 28.47], [1.81, 5.46, 27.99], [6.95, 6.85, 27.4], [3.94, 6.9, 27.46], [7.12, 4.08, 26.87], [3.83, 4.12, 26.8], [1.81, 2.67, 25.74], [5.49, 5.4, 25.54], [3.77, 2.32, 25.67], [7.2, 2.3, 25.64], [1.82, 5.11, 25.64], [5.48, 8.11, 25.42], [0.16, 6.49, 24.69], [3.49, 6.49, 24.71], [7.29, 9.95, 43.53], [3.69, 9.91, 43.47], [1.81, 7.76, 43.0], [5.5, 10.9, 42.46], [3.59, 8.3, 42.47], [0.07, 8.34, 42.53], [1.83, 10.89, 42.5], [5.51, 2.4, 42.52], [0.14, 1.22, 41.1], [3.53, 1.19, 41.19], [0.27, 9.36, 40.93], [3.43, 9.31, 40.85], [5.5, 10.69, 40.05], [1.81, 2.48, 39.64], [3.68, 10.84, 39.61], [-0.0, 10.82, 39.64], [5.52, 8.11, 39.75], [1.84, 10.91, 39.27], [7.05, 1.24, 38.29], [3.96, 1.39, 38.41], [7.07, 9.46, 38.16], [3.95, 9.66, 38.02], [1.83, 8.12, 37.27], [5.52, 10.93, 36.85], [3.65, 8.07, 36.83], [-0.02, 8.07, 36.83], [1.78, 10.7, 36.81], [5.46, 2.51, 36.39], [0.22, 1.18, 35.5], [3.35, 0.98, 35.64], [0.22, 9.42, 35.38], [3.35, 9.22, 35.23], [5.46, 10.76, 34.49], [1.78, 2.45, 34.06], [3.65, 10.81, 34.05], [-0.02, 10.81, 34.05], [5.52, 8.18, 34.03], [1.83, 10.86, 33.61], [7.07, 1.22, 32.71], [3.95, 1.42, 32.86], [7.07, 9.46, 32.6], [3.95, 9.66, 32.45], [1.83, 8.12, 31.71], [5.52, 10.93, 31.28], [3.65, 8.07, 31.27], [-0.02, 8.07, 31.27], [1.78, 10.7, 31.25], [5.46, 2.51, 30.82], [0.29, 1.11, 29.96], [3.36, 1.01, 30.07], [0.27, 9.35, 29.77], [3.33, 9.28, 29.69], [5.48, 10.75, 28.94], [1.79, 2.45, 28.41], [3.64, 10.85, 28.48], [-0.03, 10.86, 28.45], [5.48, 8.33, 28.5], [1.81, 10.98, 28.02], [7.01, 1.41, 27.27], [3.87, 1.46, 27.34], [7.05, 9.59, 26.94], [3.92, 9.62, 26.92], [1.82, 8.27, 26.17], [5.49, 10.47, 25.32], [3.66, 7.9, 25.92], [7.31, 7.9, 25.9], [1.83, 10.65, 25.71], [5.49, 2.93, 25.15], [0.04, 0.66, 24.62], [3.63, 0.68, 24.65]], "largest_force_eV_per_A": 0.074}, "notes_on_the_results": {"warnings": ["In the slab of NdGaO₃, the elements' potentials have shifted from the bulk's by amounts that differ by 0.37 eV, and their mean places its edges.", "In the joined cell, through much of the slab of NdGaO₃, some distances between neighbours have changed by about 0.3 Å beyond any strain, so it may no longer have the structure that is named."]}, "run_times": ["structure search with the learned potential PET-MAD and D3 (224 atoms): 633 s on 16 vCPUs (AMD EPYC).", "r²SCAN+rVV10 potentials and edges of a bulk crystal in our DFT code, 2 runs (2 to 20 atoms): 3 to 6 s each on 16 vCPUs (AMD EPYC).", "HSE06 band edges of a bulk crystal in our DFT code (2 atoms): 4 s on 16 vCPUs (AMD EPYC).", "HSE06 band edges of a bulk crystal in our DFT code (20 atoms): 39 s on 60 vCPUs (Intel Xeon).", "r²SCAN+rVV10 relaxation of a slab in our DFT code, 5 runs (84 to 224 atoms): 41 to 1,420 s each on 16 vCPUs (AMD EPYC).", "r²SCAN+rVV10 single point of a slab in our DFT code, 5 runs (84 to 224 atoms): 31 to 361 s each on 16 vCPUs (AMD EPYC)."]}